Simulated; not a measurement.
{"material": "Cmcm CaTi₂O₄(001) on Pm-3m BaSnO₃(100)", "family": "metals on semiconductors and insulators", "design": {"substrate": "BaSnO3", "film": "CaTi2O4", "fit": 1}, "method": "One abrupt interface between two stoichiometric slabs in vacuum, at 0 K, with the film strained to the substrate. Indices are on the axes of each space group's standard setting. Each crystal was relaxed beforehand in r²SCAN+rVV10 in VASP. The learned potential PET-MAD ranked its faces and endings, and with D3 chose the arrangement, and but for magnetic metals and some other magnets set the film's thinning and inner displacements and each slab's far face, which DFT holds as they are. r²SCAN+rVV10 in our DFT code (PAW, 480 eV, dipole correction) relaxed up to 6 Å on each side of the interface, and the same atoms of each slab alone, for up to three pairs of endings. The values are those of the pair with the highest work of separation less the cost of its two cuts, which is the potential's less what the bare slabs gain in DFT. Band edges are those of the unstrained bulk crystals in HSE06, plus any spin–orbit shift from r²SCAN in VASP, lined up by the atoms' potentials in each slab's middle, and followed to the interface along any field there.", "check_against_measurements": {"summary": "The barriers were compared with published measurements on 249 pairs, whatever face was measured and with a pair's two barriers related by its measured gap, and were 0.45 eV off for electrons and 0.53 for holes (root mean square), with the largest misses on wide gaps. Their differences between two substrates under one metal beat predicting none, though for electrons only narrowly without the gaps of over 5 eV, but those between two metals on one substrate didn't: they were 0.44 eV off against 0.38, though 70% of those measured at 0.2 eV or more had the right sign. The works were compared with those of 62 pairs, mostly from liquid drops on ceramics or glass and then raised by 28% (the median by which the solid metals' calculated surface energies exceed their liquids' measured surface tensions), and were 0.76 J/m² too high on average, most of all on nitrides, SiC and diamond, and their differences were worse than predicting none (1.04 against 0.54 J/m²). The dipole is unchecked. Where two metals' barriers were calculated to differ by 0.65 eV or more, the measured difference was typically a third of that, so a ranking of metals is the calculation's, and may not hold in real contacts. The 25 electron barriers that were calculated at 0.6 eV or less, with 1.5 eV or more for holes, were 0.5 eV too low on average. About a fifth of the library was added after this comparison: most of its magnets, ordered alloys and semimetals, every crystal of over 24 atoms, and those with Pr, Nd or a noble gas. Eleven electron barriers with those metals, seven of them Cr's, were then 0.77 eV off, or 0.43 without Cr on BN, which was 2.2 eV too low. Three more were stopped unfinished.", "properties": {"electron barrier": {"bar": "missed, with an error in a change of substrate of 0.63 eV, against a bar of 0.40 and 1.31 for predicting no change", "least_change_taken_as_resolved": "0.65 eV"}, "hole barrier": {"bar": "missed, with an error in a change of substrate of 0.80 eV, against a bar of 0.40 and 1.71 for predicting no change", "least_change_taken_as_resolved": "0.8 eV"}}, "failed": {"a barrier's change between two metals on one substrate": "an error of 0.44 eV, against a bar of 0.40 and 0.38 for predicting no change", "work of separation": "an error in a change of 1.04 J/m², against a bar of 0.45 and 0.54 for predicting no change"}}, "known_limit": "Against measurements of liquid metals on crystals with a gap, this method's works of separation did worse than predicting no change. They are those of ideal, clean faces, and can be many times the measured ones, above all on diamond, SiC and nitrides.", "warnings": ["Nothing tests how far the two crystals would react in time, or whether this interface could be grown. Other faces, endings or oxygen contents can give very different values."], "caution": "Some of these results are doubtful; see the notes after them.", "substrate": {"formula": "BaSnO3", "space_group": "Pm-3m", "lattice_lengths_A": [4.123, 4.123, 4.123], "face": "(100)", "cells_in_the_ending": 1, "outer_planes_before_relaxing": "SnO₂, BaO at 2.1 Å", "on_the_relaxed_bare_face": "each element's outermost atom lies at a depth of 0.0 Å for O, 0.0 Å for Sn and 2.0 Å for Ba", "hse06_gap_eV": 2.58, "r2scan_rvv10_gap_without_spin_orbit_coupling_eV": 1.63, "spin_orbit_coupling_included": true, "bare_ionisation_energy_eV": 6.92, "bare_electron_affinity_eV": 4.34}, "film": {"formula": "CaTi2O4", "space_group": "Cmcm", "lattice_lengths_A": [3.07, 9.7, 10.027], "face": "(001)", "cells_in_the_ending": 1, "outer_planes_before_relaxing": "CaO, O at 1.4 Å, Ti at 1.9 Å, O at 2.5 Å", "on_the_relaxed_bare_face": "each element's outermost atom lies at a depth of 0.0 Å for Ca, 0.1 Å for O and 1.9 Å for Ti", "note": "The lattice lengths are the unstrained crystal's, and the bare levels the strained film's.", "bare_work_function_eV": 2.87}, "fit": "6 cells of CaTi₂O₄(001) on 5 of BaSnO₃(100), with [010] along [012], in 85.0 Å² and 251 atoms; the film is strained by +0.1% and −5.0% in the plane and +2.6% along its normal", "values": {"electron_barrier_eV": -1.23, "hole_barrier_eV": 3.81, "work_of_separation_J_per_m2": 2.68, "shortest_distance_across_A": 2.19, "interface_dipole_eV": -0.24}, "standard_errors": {"electron_barrier_eV": 1.23, "hole_barrier_eV": 1.23, "interface_dipole_eV": 1.23}, "definitions": {"electron_barrier_eV": "The substrate's conduction edge less the Fermi level.", "hole_barrier_eV": "The Fermi level less the substrate's valence edge.", "work_of_separation_J_per_m2": "The energy to part the interface into two relaxed slabs, with the film still strained.", "shortest_distance_across_A": "The shortest distance between an atom of the substrate and one of the film.", "interface_dipole_eV": "How far joining raises the film's levels against the substrate's, from where a common vacuum level puts them.", "standard_errors": "Rough allowances for tied endings, a field in a slab, charge in r²SCAN's bands or a semimetal's gap on the k-mesh. They aren't statistical, and leave out the method's own error."}, "search": ["the learned potential PET-MAD, with D3's dispersion, relaxed 32 placings of 4 pairs of endings, and has a work of separation of 2.77 J/m² for this one", "BaSnO₃ ends, before relaxing and in one cell of its face, in SnO₂, BaO at 2.1 Å", "CaTi₂O₄ ends, before relaxing and in one cell of its face, in CaO, O at 1.4 Å, Ti at 1.9 Å, O at 2.5 Å"], "other_endings": ["in the same DFT with CaTi₂O₄ ending in O, Ti at 0.4 Å, O at 1.1 Å, Ti at 1.7 Å, which ranks 0.09 J/m² behind: electron barrier −0.50 eV, hole barrier 3.08 eV, dipole −1.00 eV and work of separation 2.59 J/m², with a bare work function of 2.84 eV for CaTi₂O₄ and Ti–O nearest across (its joined cell's furthest atom, of O, moved 1.23 Å; less sure, for charge in r²SCAN's own bands, a negative barrier, a rearranged joined cell and the start of a reaction or of mixing)", "in the same DFT with BaSnO₃ ending in BaO, SnO₂ at 2.1 Å and CaTi₂O₄ ending in O, Ti at 0.4 Å, O at 1.1 Å, Ti at 1.7 Å, which ranks 1.49 J/m² behind: electron barrier −0.70 eV, hole barrier 3.28 eV, dipole +1.19 eV and work of separation 1.20 J/m², with a bare ionisation energy of 4.93 eV for BaSnO₃, a bare work function of 2.84 eV for CaTi₂O₄ and Ti–O nearest across (its joined cell's furthest atom, of O, moved 1.48 Å; less sure, for charge in r²SCAN's own bands, a negative barrier, a rearranged joined cell and the start of a reaction or of mixing)"], "bonding": "shortest distance across 2.19 Å (Ca–O, the film's atom first); contacts within 1.17 times their covalent radii and 0.7 Å of both atoms' shortest: Ca–O 18.8 per nm² at 2.19–2.69 Å", "structure": {"cell_A": [[4.123, 8.247, 0.0], [-8.247, 4.123, 0.0], [0.0, 0.0, 50.4]], "symbols": "Ba O Sn O O Ba O Sn O O Ba O Sn O O Ba O Sn O O Ba O Sn O O Ba O Sn O O Ba O Sn O O Ba O Sn O O Ba O Sn O O Ba O Sn O O Ba O Sn O O Ba O Sn O O Ba O Sn O O Ba O Sn O O Ba O Sn O O Ba O Sn O O Ba O Sn O O Ba O Sn O O Ba O Sn O O Ba O Sn O O Ba O Sn O O Ba O Sn O O Ba O Sn O O Ba O Sn O O Ba O Sn O O O Ti O Ti O Ca O O Ti O Ti O Ca O O Ti O Ti O Ca O O Ti O Ti O Ca O O Ti O Ti O Ca O O Ti O Ti O Ca O O Ti O Ti O Ca O O Ti O Ti O Ca O O Ti O Ti O Ca O O Ti O Ti O Ca O O Ti O Ti O Ca O O Ti O Ti O Ca O O Ti O Ti O Ca O O Ti O Ti O Ca O O Ti O Ti O Ca O O Ti O Ti O Ca O O Ti O Ti O Ca O O Ti O Ti O Ca O", "substrate_atoms": 125, "positions_from_the_learned_potential_A": [[-4.12, 4.12, 7.68], [-2.06, 6.18, 7.55], [-2.06, 6.18, 9.59], [-4.12, 6.18, 9.61], [-2.06, 4.12, 9.61], [-4.13, 4.12, 11.69], [-2.06, 6.19, 11.66], [-2.06, 6.18, 13.72], [-4.12, 6.18, 13.72], [-2.06, 4.12, 13.72], [-4.12, 4.12, 15.79], [-2.06, 6.18, 15.79], [-2.06, 6.18, 17.85], [-4.12, 6.18, 17.85], [-2.06, 4.12, 17.85], [-4.12, 4.12, 19.91], [-2.06, 6.18, 19.91], [-2.06, 6.18, 21.94], [-4.13, 6.19, 22.04], [-2.07, 4.12, 22.04], [-4.14, 4.12, 23.96], [-2.1, 6.15, 24.08], [-2.04, 6.13, 26.11], [-4.07, 6.12, 26.42], [-2.03, 4.16, 26.73], [-4.12, 8.25, 7.68], [-2.06, 10.31, 7.55], [-2.06, 10.31, 9.59], [-4.12, 10.31, 9.61], [-2.06, 8.24, 9.61], [-4.13, 8.24, 11.69], [-2.06, 10.31, 11.66], [-2.06, 10.31, 13.72], [-4.12, 10.31, 13.72], [-2.06, 8.25, 13.72], [-4.12, 8.25, 15.79], [-2.06, 10.31, 15.79], [-2.06, 10.31, 17.85], [-4.12, 10.31, 17.85], [-2.06, 8.25, 17.85], [-4.12, 8.25, 19.91], [-2.06, 10.31, 19.91], [-2.07, 10.29, 21.95], [-4.13, 10.31, 22.02], [-2.05, 8.23, 22.03], [-4.16, 8.23, 23.95], [-2.14, 10.17, 24.08], [-2.05, 10.25, 26.12], [-4.24, 10.21, 26.52], [-1.96, 8.14, 26.53], [-4.12, 12.37, 7.68], [-6.19, 6.18, 7.55], [-6.19, 6.18, 9.59], [0.0, 2.06, 9.61], [-6.18, 4.12, 9.61], [4.12, 8.24, 11.69], [-6.19, 6.19, 11.66], [-6.18, 6.18, 13.72], [-0.0, 2.06, 13.72], [-6.18, 4.12, 13.72], [0.0, 0.0, 15.79], [-6.18, 6.18, 15.79], [-6.18, 6.18, 17.85], [-0.0, 2.06, 17.85], [-6.18, 4.12, 17.85], [0.0, 0.0, 19.91], [-6.18, 6.18, 19.91], [-6.18, 6.18, 21.95], [0.0, 2.05, 22.03], [-6.18, 4.11, 22.07], [-8.21, 4.14, 23.93], [-6.2, 6.2, 24.09], [-6.22, 6.17, 26.17], [-0.09, 2.13, 26.63], [-6.41, 4.07, 26.16], [0.0, 4.12, 7.68], [2.06, 6.18, 7.55], [2.06, 6.18, 9.59], [0.0, 6.18, 9.61], [-6.18, 8.24, 9.61], [-0.0, 4.12, 11.69], [2.06, 6.19, 11.66], [2.06, 6.18, 13.72], [0.0, 6.18, 13.72], [2.06, 4.12, 13.72], [-0.0, 4.12, 15.79], [2.06, 6.18, 15.79], [2.06, 6.18, 17.85], [0.0, 6.18, 17.85], [2.06, 4.12, 17.85], [-0.0, 4.12, 19.91], [2.06, 6.18, 19.91], [2.06, 6.2, 21.93], [-0.0, 6.17, 22.06], [-6.18, 8.25, 22.06], [0.04, 4.12, 23.95], [2.12, 6.27, 24.01], [2.02, 6.24, 26.01], [0.0, 6.05, 26.18], [2.02, 4.21, 26.17], [0.0, 8.25, 7.68], [-2.06, 2.06, 7.55], [-2.06, 2.06, 9.59], [0.0, 10.31, 9.61], [2.06, 8.24, 9.61], [-0.0, 8.24, 11.69], [-2.06, 2.06, 11.66], [-2.06, 2.06, 13.72], [-4.12, 2.06, 13.72], [2.06, 8.25, 13.72], [-0.0, 8.25, 15.79], [-2.06, 2.06, 15.79], [-2.06, 2.06, 17.85], [-4.12, 2.06, 17.85], [2.06, 8.25, 17.85], [-0.0, 8.25, 19.91], [-2.06, 2.06, 19.91], [-2.06, 2.07, 21.96], [-0.01, 10.31, 22.09], [2.05, 8.27, 22.03], [-0.02, 8.27, 24.02], [-1.98, 2.09, 24.12], [-2.09, 2.09, 26.18], [-4.1, 2.33, 26.14], [2.04, 8.25, 26.42], [-6.41, 7.31, 42.85], [-0.05, 2.86, 42.27], [-1.97, 2.45, 41.72], [-5.93, 8.27, 41.16], [0.34, 3.63, 40.63], [-7.0, 6.13, 39.2], [-5.71, 8.72, 39.22], [0.32, 3.6, 37.76], [-5.95, 8.24, 37.34], [-2.0, 2.38, 36.67], [-0.11, 2.71, 36.0], [-6.38, 7.35, 35.58], [0.93, 4.8, 34.1], [-0.36, 2.23, 34.1], [-6.41, 7.3, 32.64], [-0.14, 2.73, 32.21], [-2.05, 2.3, 31.67], [-5.94, 8.26, 30.89], [0.24, 3.6, 30.55], [-6.95, 6.11, 29.31], [-6.0, 8.35, 29.09], [-2.98, 10.74, 42.85], [-4.86, 10.42, 42.27], [1.47, 5.89, 41.72], [-6.62, 3.46, 41.16], [-4.47, 11.19, 40.63], [-3.57, 9.57, 39.2], [-6.39, 3.91, 39.22], [-4.49, 11.16, 37.76], [-6.64, 3.43, 37.34], [1.44, 5.82, 36.67], [-4.92, 10.27, 36.0], [-2.94, 10.79, 35.58], [-8.0, 4.11, 34.1], [-5.17, 9.79, 34.1], [-2.94, 10.76, 32.64], [-4.89, 10.31, 32.17], [1.4, 5.76, 31.68], [-2.5, 11.53, 30.75], [-4.46, 11.14, 30.49], [-4.22, 8.19, 27.69], [-6.34, 3.96, 29.1], [-3.67, 5.93, 42.85], [-5.54, 5.61, 42.27], [-7.46, 5.2, 41.72], [-3.18, 6.89, 41.16], [-5.16, 6.38, 40.63], [-4.25, 4.75, 39.2], [-2.96, 7.35, 39.22], [-5.18, 6.34, 37.76], [-3.2, 6.86, 37.34], [-7.5, 5.13, 36.67], [-5.61, 5.46, 36.0], [-3.63, 5.98, 35.58], [-4.57, 7.54, 34.1], [-5.85, 4.98, 34.1], [-3.66, 5.93, 32.7], [-5.57, 5.44, 32.22], [-7.49, 5.09, 31.56], [-3.19, 6.78, 30.77], [-5.11, 6.31, 30.56], [-4.3, 3.99, 27.8], [-2.79, 7.44, 29.21], [-0.23, 9.37, 42.85], [-2.11, 9.05, 42.27], [-4.03, 8.64, 41.72], [-3.87, 2.08, 41.16], [-1.72, 9.81, 40.63], [-0.82, 8.19, 39.2], [-3.65, 2.54, 39.22], [-1.74, 9.78, 37.76], [-3.89, 2.05, 37.34], [-4.06, 8.57, 36.67], [-2.17, 8.89, 36.0], [-0.19, 9.41, 35.58], [-5.25, 2.73, 34.1], [-2.42, 8.41, 34.1], [-0.23, 9.36, 32.67], [-2.17, 8.9, 32.21], [-4.08, 8.5, 31.66], [-3.88, 2.01, 30.8], [-1.73, 9.72, 30.52], [-0.63, 8.23, 28.62], [-3.77, 2.24, 29.07], [-0.92, 4.56, 42.85], [-2.8, 4.24, 42.27], [-4.72, 3.83, 41.72], [-0.43, 5.52, 41.16], [-2.41, 5.0, 40.63], [-1.5, 3.38, 39.2], [-0.21, 5.97, 39.22], [-2.43, 4.97, 37.76], [-0.45, 5.49, 37.34], [-4.75, 3.75, 36.67], [-2.86, 4.08, 36.0], [-0.88, 4.6, 35.58], [-1.82, 6.17, 34.1], [-3.1, 3.6, 34.1], [-0.91, 4.56, 32.69], [-2.85, 4.11, 32.2], [-4.77, 3.67, 31.64], [-0.49, 5.46, 30.8], [-2.44, 4.95, 30.54], [0.13, 4.34, 27.76], [-0.23, 6.06, 29.18], [2.52, 7.99, 42.85], [0.64, 7.67, 42.27], [-1.28, 7.27, 41.72], [-1.12, 0.71, 41.16], [1.03, 8.44, 40.63], [1.93, 6.82, 39.2], [-0.9, 1.16, 39.22], [1.01, 8.41, 37.76], [-1.14, 0.68, 37.34], [-1.31, 7.19, 36.67], [0.58, 7.52, 36.0], [2.55, 8.04, 35.58], [-2.51, 1.36, 34.1], [0.33, 7.04, 34.1], [2.54, 8.01, 32.67], [0.58, 7.54, 32.22], [-1.35, 7.11, 31.68], [-1.22, 0.62, 30.8], [0.98, 8.36, 30.53], [-4.17, 12.19, 27.67], [-0.81, 1.23, 29.21]], "relaxed_positions_A": [[-4.12, 4.12, 7.68], [-2.06, 6.18, 7.55], [-2.06, 6.18, 9.59], [-4.12, 6.18, 9.61], [-2.06, 4.12, 9.61], [-4.13, 4.12, 11.69], [-2.06, 6.19, 11.66], [-2.06, 6.18, 13.72], [-4.12, 6.18, 13.72], [-2.06, 4.12, 13.72], [-4.12, 4.12, 15.79], [-2.06, 6.18, 15.79], [-2.06, 6.18, 17.85], [-4.12, 6.18, 17.85], [-2.06, 4.12, 17.85], [-4.12, 4.12, 19.91], [-2.06, 6.18, 19.91], [-2.08, 6.17, 21.97], [-4.13, 6.22, 22.01], [-2.07, 4.13, 21.99], [-4.17, 4.07, 23.96], [-2.21, 6.07, 24.17], [-2.07, 6.15, 26.19], [-4.19, 6.21, 26.65], [-2.11, 4.45, 27.17], [-4.12, 8.25, 7.68], [-2.06, 10.31, 7.55], [-2.06, 10.31, 9.59], [-4.12, 10.31, 9.61], [-2.06, 8.24, 9.61], [-4.13, 8.24, 11.69], [-2.06, 10.31, 11.66], [-2.06, 10.31, 13.72], [-4.12, 10.31, 13.72], [-2.06, 8.25, 13.72], [-4.12, 8.25, 15.79], [-2.06, 10.31, 15.79], [-2.06, 10.31, 17.85], [-4.12, 10.31, 17.85], [-2.06, 8.25, 17.85], [-4.12, 8.25, 19.91], [-2.06, 10.31, 19.91], [-2.07, 10.29, 22.0], [-4.13, 10.3, 21.98], [-2.05, 8.22, 22.05], [-4.09, 8.31, 24.0], [-2.16, 10.2, 24.13], [-1.87, 10.41, 26.35], [-4.33, 10.27, 26.48], [-1.97, 8.08, 26.52], [-4.12, 12.37, 7.68], [-6.19, 6.18, 7.55], [-6.19, 6.18, 9.59], [0.0, 2.06, 9.61], [-6.18, 4.12, 9.61], [4.12, 8.24, 11.69], [-6.19, 6.19, 11.66], [-6.18, 6.18, 13.72], [0.0, 2.06, 13.72], [-6.18, 4.12, 13.72], [0.0, 0.0, 15.79], [-6.18, 6.18, 15.79], [-6.18, 6.18, 17.85], [0.0, 2.06, 17.85], [-6.18, 4.12, 17.85], [0.0, 0.0, 19.91], [-6.18, 6.18, 19.91], [-6.18, 6.2, 21.94], [0.02, 2.05, 21.94], [-6.17, 4.12, 22.05], [-8.24, 4.09, 23.94], [-6.22, 6.28, 24.03], [-6.09, 6.19, 26.03], [0.72, 2.14, 27.33], [-6.4, 4.21, 25.9], [0.0, 4.12, 7.68], [2.06, 6.18, 7.55], [2.06, 6.18, 9.59], [0.0, 6.18, 9.61], [-6.18, 8.24, 9.61], [-0.0, 4.12, 11.69], [2.06, 6.19, 11.66], [2.06, 6.18, 13.72], [0.0, 6.18, 13.72], [2.06, 4.12, 13.72], [0.0, 4.12, 15.79], [2.06, 6.18, 15.79], [2.06, 6.18, 17.85], [0.0, 6.18, 17.85], [2.06, 4.12, 17.85], [0.0, 4.12, 19.91], [2.06, 6.18, 19.91], [2.05, 6.2, 21.94], [-0.02, 6.16, 22.07], [-6.19, 8.26, 22.0], [0.0, 4.11, 23.92], [2.12, 6.24, 23.99], [1.99, 6.19, 25.98], [0.01, 5.9, 26.1], [2.13, 4.14, 26.09], [0.0, 8.25, 7.68], [-2.06, 2.06, 7.55], [-2.06, 2.06, 9.59], [0.0, 10.31, 9.61], [2.06, 8.24, 9.61], [-0.0, 8.24, 11.69], [-2.06, 2.06, 11.66], [-2.06, 2.06, 13.72], [-4.12, 2.06, 13.72], [2.06, 8.25, 13.72], [0.0, 8.25, 15.79], [-2.06, 2.06, 15.79], [-2.06, 2.06, 17.85], [-4.12, 2.06, 17.85], [2.06, 8.25, 17.85], [0.0, 8.25, 19.91], [-2.06, 2.06, 19.91], [-2.05, 2.05, 21.98], [-0.0, 10.3, 22.06], [2.03, 8.24, 21.98], [-0.02, 8.31, 24.09], [-1.88, 2.09, 24.04], [-2.09, 2.06, 26.27], [-4.03, 2.19, 25.76], [2.03, 8.16, 26.32], [-6.43, 7.29, 42.94], [-0.06, 2.84, 42.37], [-1.99, 2.44, 41.81], [-5.95, 8.25, 41.26], [0.32, 3.61, 40.72], [-7.02, 6.11, 39.3], [-5.73, 8.7, 39.32], [0.3, 3.58, 37.85], [-5.97, 8.22, 37.43], [-2.02, 2.36, 36.77], [-0.13, 2.69, 36.1], [-6.4, 7.33, 35.68], [0.91, 4.78, 34.19], [-0.37, 2.21, 34.19], [-6.42, 7.3, 32.7], [-0.16, 2.73, 32.3], [-2.06, 2.28, 31.78], [-5.94, 8.29, 30.95], [0.22, 3.62, 30.61], [-7.0, 6.11, 29.45], [-5.95, 8.39, 29.14], [-3.0, 10.72, 42.94], [-4.88, 10.4, 42.37], [1.45, 5.87, 41.81], [-6.64, 3.44, 41.26], [-4.49, 11.17, 40.72], [-3.58, 9.55, 39.3], [-6.41, 3.89, 39.32], [-4.51, 11.14, 37.85], [-6.65, 3.41, 37.43], [1.42, 5.8, 36.77], [-4.94, 10.25, 36.1], [-2.96, 10.77, 35.68], [-8.02, 4.09, 34.19], [-5.18, 9.77, 34.19], [-2.96, 10.75, 32.72], [-4.93, 10.28, 32.28], [1.36, 5.75, 31.79], [-2.53, 11.51, 30.83], [-4.48, 11.1, 30.58], [-4.17, 8.35, 27.75], [-6.3, 4.0, 29.22], [-3.68, 5.91, 42.94], [-5.56, 5.59, 42.37], [-7.48, 5.19, 41.81], [-3.2, 6.87, 41.26], [-5.18, 6.36, 40.72], [-4.27, 4.74, 39.3], [-2.98, 7.33, 39.32], [-5.2, 6.33, 37.85], [-3.22, 6.84, 37.43], [-7.52, 5.11, 36.77], [-5.63, 5.44, 36.1], [-3.65, 5.96, 35.68], [-4.59, 7.53, 34.19], [-5.87, 4.96, 34.19], [-3.66, 5.91, 32.77], [-5.59, 5.43, 32.31], [-7.53, 5.08, 31.65], [-3.2, 6.83, 30.91], [-5.1, 6.27, 30.63], [-3.86, 4.52, 28.69], [-2.86, 7.35, 29.25], [-0.25, 9.35, 42.94], [-2.13, 9.03, 42.37], [-4.05, 8.62, 41.81], [-3.89, 2.06, 41.26], [-1.74, 9.8, 40.72], [-0.84, 8.17, 39.3], [-3.66, 2.52, 39.32], [-1.76, 9.76, 37.85], [-3.9, 2.03, 37.43], [-4.08, 8.55, 36.77], [-2.19, 8.87, 36.1], [-0.21, 9.39, 35.68], [-5.27, 2.72, 34.19], [-2.44, 8.39, 34.19], [-0.23, 9.36, 32.77], [-2.16, 8.89, 32.32], [-4.1, 8.47, 31.8], [-3.88, 2.01, 30.9], [-1.74, 9.69, 30.6], [-0.75, 8.29, 28.81], [-3.74, 2.35, 29.18], [-0.94, 4.54, 42.94], [-2.81, 4.22, 42.37], [-4.73, 3.81, 41.81], [-0.45, 5.5, 41.26], [-2.43, 4.99, 40.72], [-1.52, 3.36, 39.3], [-0.23, 5.95, 39.32], [-2.45, 4.95, 37.85], [-0.47, 5.47, 37.43], [-4.77, 3.74, 36.77], [-2.88, 4.06, 36.1], [-0.9, 4.58, 35.68], [-1.84, 6.15, 34.19], [-3.12, 3.58, 34.19], [-0.94, 4.56, 32.76], [-2.86, 4.08, 32.31], [-4.79, 3.65, 31.74], [-0.52, 5.46, 30.87], [-2.49, 4.92, 30.59], [0.14, 4.34, 27.89], [-0.23, 6.1, 29.26], [2.5, 7.97, 42.94], [0.62, 7.65, 42.37], [-1.3, 7.25, 41.81], [-1.14, 0.69, 41.26], [1.01, 8.42, 40.72], [1.91, 6.8, 39.3], [-0.92, 1.14, 39.32], [0.99, 8.39, 37.85], [-1.16, 0.66, 37.43], [-1.33, 7.17, 36.77], [0.56, 7.5, 36.1], [2.54, 8.02, 35.68], [-2.52, 1.34, 34.19], [0.31, 7.02, 34.19], [2.51, 7.98, 32.75], [0.54, 7.52, 32.32], [-1.36, 7.1, 31.78], [-1.26, 0.56, 30.87], [0.93, 8.36, 30.62], [-4.09, 12.24, 27.67], [-0.87, 1.14, 29.28]], "largest_force_eV_per_A": 0.029}, "notes_on_the_results": {"warnings": ["The Fermi level has reached r²SCAN's own conduction band, whose carriers hold it back, so the barriers are less sure. The edges are read just behind the relaxed atoms.", "A negative barrier's size isn't reliable, since the edges were corrected after the charge had settled, and the k-mesh misses the band's extremum. It means that there is little or no barrier, and that the other is about the gap.", "The joined cell has rearranged, moving an atom of O in BaSnO₃ by 1.4 Å and an atom of Ca in CaTi₂O₄ by 2.9 Å, and another search could end elsewhere.", "The crystals have begun to react or mix, and the values include that. These atoms have lost at least half of their shortest bonds to their own crystal, and are bonded to the other: 1 O of BaSnO₃ (from Sn to Ca) and 2 Ca of CaTi₂O₄ (from O to O)."]}, "run_times": ["structure search with the learned potential PET-MAD and D3 (251 atoms): 912 s on 16 vCPUs (AMD EPYC).", "r²SCAN+rVV10 potentials and edges of a bulk crystal in our DFT code (5 atoms): 8 s on 16 vCPUs (AMD EPYC).", "HSE06 band edges of a bulk crystal in our DFT code (5 atoms): 6 s on 16 vCPUs (AMD EPYC).", "r²SCAN+rVV10 relaxation of a slab in our DFT code, 3 runs (125 to 251 atoms): 52 to 2,238 s each on 16 vCPUs (AMD EPYC, Intel Xeon).", "r²SCAN+rVV10 single point of a slab in our DFT code (251 atoms): 433 s on 60 vCPUs (Intel Xeon).", "r²SCAN+rVV10 single point of a slab in our DFT code, 2 runs (125 atoms): 81 to 244 s each on 16 vCPUs (AMD EPYC, Intel Xeon).", "r²SCAN+rVV10 relaxation of a slab in our DFT code, 7 runs (126 to 251 atoms): 348 to 17,367 s each on 16 vCPUs (Intel Xeon).", "r²SCAN+rVV10 single point of a slab in our DFT code, 2 runs (126 atoms): 862 to 1,107 s each on 16 vCPUs (Intel Xeon).", "r²SCAN+rVV10 single point of a slab in our DFT code, 2 runs (251 atoms): 1,277 to 1,328 s each on 60 vCPUs (AMD EPYC)."]}